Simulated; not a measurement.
{"property": "nucleation of a metal on a surface: a small cluster, flat against heaped", "metal": "Ru", "atoms": 2, "substrate": "bare RuAl(110)", "series": ["Ru clusters on bare RuAl(110), by the number of atoms", "Clusters of 2 atoms on bare RuAl(110), by the metal", "Clusters of 2 Ru atoms, by the substrate"], "slab": "The slab was cut from the bulk crystal, with 4 atomic layers. The lowest 2 are held at the bulk's places. Its cell has 64 atoms. In r²SCAN+rVV10 this slab is slightly lower with weak magnetic moments, which may be an artefact of the functional.", "method": "Plane-wave PAW DFT, with a dipole correction, a 3×3 k-mesh and 0.15 eV of Gaussian smearing, from which the energies are extrapolated to none. PBEsol (cutoff 420 eV) chose the structures. r²SCAN+rVV10 (450 eV) and RPBE (420 eV) relaxed those again wherever they give a value, with no wider search. All are on r²SCAN+rVV10's lattice. In the DFT code each final energy had a search for lower electronic states with collinear spins, which doesn't try every magnetic order. There is no spin–orbit, zero-point or thermal term, and no vibrations were calculated. The free atom is in each method's lowest state, which needn't be the real atom's.", "search": "The learned potentials PET-MAD-S v1.6.0 and PET-OMat-S v1.0.0 (with D3) and a third one relaxed 350 random, grown and altered starts, and any that split or came within 4.3 Å of its periodic image was dropped. PBEsol at 420 eV on a 2×2 k-mesh shifted off Γ began to relax 7 of their low structures, and went on with 2, of which 1 had the full settings. A potential also chose some of the relaxations' steps, but every structure here ends on DFT's own forces (at most 0.06 eV/Å, or 0.08 in the other relaxed methods).", "definitions": "A cluster is heaped if an atom sits on top of others, or stands over 1.2 Å above one and clearly further from the slab, so an upright one counts. Any other is called flat, and can be tilted, puckered or even three-dimensional. Either may be a saddle. One under which a bond of the slab has parted counts apart, as reacted. Reactions, alloying and defects weren't searched for. But for their difference, the energies are of the lower of flat and heaped, and a positive binding is a gain.", "known_errors": "This method missed our own marks against measurements. In r²SCAN+rVV10, dimers' binding on metals had a median error of 47% (0.09 eV; always guessing the measured median gives 34%), too strong in 6 of 14, with the right sign in 10 of 11 changes over 0.1 eV. Lone atoms' binding, nearly all on metals, had a median error of 26% (0.53 eV; always guessing the measured median gives 15%), too strong in 21 of 26, with the right sign in 48 of 62 changes over 0.1 eV. Whether the flat cluster of six is the lower gave the observed wetting in 50 of 59 pairs, and wrongly said 'wets' in 9 and 'does not wet' in 0, while guessing that metals alone are wetted gets 50. No nitride, silica or passivated face was among these. A search of twice the effort from another seed, on 25 random pairs of this sort, ended over 0.1 eV lower for 8 of 129 structures and as much higher for 1 (by at most 1.2 eV, or 11% of that one's binding against free atoms). It found 6 forms that the first hadn't, and missed 3. With a denser mesh (and a metal one layer thicker) or a wider sheet, the binding per atom of 12 clusters of four against free atoms moved by at most 0.09 eV (2%). Heaped less flat moved by at most 0.11 eV (10% of its mean size), but for one case whose new search missed the lowest heap, by 2.0 eV.", "doubts": ["Some of these results are doubtful; see the notes after them."], "energies_eV": {"binding per atom, against lone adatoms": {"PBEsol": 0.16, "r²SCAN+rVV10": 0.18, "RPBE": 0.22}, "binding of the last atom, against a lone adatom": {"PBEsol": 0.31, "r²SCAN+rVV10": 0.35, "RPBE": 0.44}, "energy per atom over the bulk metal": {"PBEsol": 1.49, "r²SCAN+rVV10": 1.41, "RPBE": 1.2}, "binding per atom, against free atoms": {"PBEsol": 6.28, "r²SCAN+rVV10": 5.26, "RPBE": 4.78}}, "agreement_on_the_sign": {"binding per atom, against lone adatoms": "all 3 methods agree"}, "forms_not_found": {"heaped": "The potentials' search gave no heaped structure, so DFT tried none."}, "structures_in_PBEsol": {"surface_cell_ang": [[11.91, 0.0], [-5.95, 8.42]], "flat": {"shape": "a line", "raised_atoms": 0, "distances_between_neighbours_ang": [2.5], "each_atom's_nearest_in_the_slab_ang": ["Al 2.37, Ru 2.42, Ru 2.42", "Al 2.37, Ru 2.42, Ru 2.42"], "heights_over_the_clean_slab's_highest_atom_but_H_ang": [1.73, 1.73], "largest_move_of_a_slab_atom_but_H_ang": 0.28, "bader_charge_e": -0.79, "atoms'_Hirshfeld_moments_muB": [0.0, 0.0], "moment_of_the_cell_muB": 0.0, "work_function_eV": 4.56, "binding_within_the_cluster_lifted_off_and_frozen_eV": 3.45, "binding_of_that_frozen_cluster_to_the_slab_eV": 9.12, "distance_to_its_periodic_image_ang": 8.4, "atoms_from_its_middle_ang": ["Ru 0.00 -1.25 0.00", "Ru 0.00 1.25 0.00"], "nearest_slab_atoms_ang": ["Al 0.00 0.00 -2.02", "Ru 1.50 2.13 -1.68", "Ru 1.50 -2.13 -1.67", "Ru -1.50 -2.13 -1.68", "Ru -1.50 2.13 -1.68"]}}, "lone_adatom": {"binding_against_the_free_atom_eV": {"PBEsol": 6.12, "r²SCAN+rVV10": 5.09, "RPBE": 4.56}, "in_PBEsol": {"each_atom's_nearest_in_the_slab_ang": ["Ru 2.31, Ru 2.31, Al 2.59, Al 2.59"], "heights_over_the_clean_slab's_highest_atom_but_H_ang": [1.57], "largest_move_of_a_slab_atom_but_H_ang": 0.15, "bader_charge_e": -0.72, "atoms'_Hirshfeld_moments_muB": [0.0], "moment_of_the_cell_muB": 0.0, "work_function_eV": 4.51}}, "free_atom's_unpaired_electrons": {"PBEsol": 4.0, "r²SCAN+rVV10": 4.0, "RPBE": 4.0}, "bulk_metal_cohesive_energy_eV": {"PBEsol": 7.77, "r²SCAN+rVV10": 6.67, "RPBE": 5.98}, "clean_slab_in_PBEsol": {"work_function_eV": 4.78}, "notes_on_the_results": {"doubts": ["The program questioned the state or energy of the lone adatom in r²SCAN+rVV10 (unconfirmed_state) and the clean slab in r²SCAN+rVV10 (lower_energy_magnetic_state).", "The clean slab is magnetic in r²SCAN+rVV10, which may be an artefact, and the energies there include whatever of that magnetism the metal quenches."]}, "run_times": ["relaxations with a learned potential, and not DFT, 6 runs (65 to 66 atoms): 1 to 11 s each on one shared H100.", "search for a cluster's structures on the learned potential PET-MAD-S v1.6.0, 2 runs (65 to 66 atoms): 94 to 316 s each on 8 vCPUs (AMD EPYC, Intel Xeon).", "search for a cluster's structures on the learned potential PET-OMat-S v1.0.0, 2 runs (65 to 66 atoms): 107 to 189 s each on 8 vCPUs (AMD EPYC, Intel Xeon).", "PBEsol points of a first look at a cluster, in the DFT code, 7 runs (65 to 66 atoms): 67 to 168 s each on 8 vCPUs (AMD EPYC).", "PBEsol points of a first look at a cluster (first steps chosen on PET-MAD-S v1.6.0, corrected to them), in the DFT code, 4 runs (65 to 66 atoms): 98 to 141 s each on 8 vCPUs (AMD EPYC, Intel Xeon).", "PBEsol points that relax a cluster (first steps chosen on PET-MAD-S v1.6.0, corrected to them), in the DFT code, 2 runs (65 to 66 atoms): 83 to 162 s each on 8 vCPUs (AMD EPYC).", "PBEsol points that relax a cluster, with the search for lower states (first steps chosen on PET-MAD-S v1.6.0, corrected to them), in the DFT code, 2 runs (65 to 66 atoms): 186 to 236 s each on 16 vCPUs (AMD EPYC, Intel Xeon).", "r²SCAN+rVV10 points that relax a cluster, with the search for lower states (first steps chosen on PET-MAD-S v1.6.0, corrected to them), in the DFT code, 2 runs (65 to 66 atoms): 1,012 to 1,546 s each on 16 vCPUs (AMD EPYC, Intel Xeon).", "RPBE points that relax a cluster, with the search for lower states (first steps chosen on PET-MAD-S v1.6.0, corrected to them), in the DFT code, 2 runs (65 to 66 atoms): 183 to 442 s each on 16 vCPUs (AMD EPYC).", "PBEsol single points of a cluster lifted off its slab, with the search for lower states, in the DFT code (2 atoms): 48 s on 8 vCPUs (Intel Xeon).", "r²SCAN+rVV10 relaxation of a clean slab (64 atoms): 774 s on 16 vCPUs (AMD EPYC).", "PBEsol relaxation of a clean slab, 2 runs (64 atoms): 38 to 125 s each on 16 vCPUs (AMD EPYC).", "test of whether clusters break a slab's bonds, on the learned potential PET-MAD-S v1.6.0 (68 atoms): 68 s on 4 vCPUs (Intel Xeon).", "test of whether clusters break a slab's bonds, on the learned potential PET-OMat-S v1.0.0 (68 atoms): 58 s on 4 vCPUs (Intel Xeon).", "drawing of a cluster's random starts, 14 runs (65 to 70 atoms): 1 to 2 s each on 4 vCPUs (Intel Xeon).", "PBEsol points of a first look at a cluster (first steps chosen on PET-OMat-S v1.0.0, corrected to them), in the DFT code, 2 runs (65 atoms): 102 to 175 s each on 8 vCPUs (AMD EPYC, Intel Xeon).", "RPBE relaxation of a clean slab, 2 runs (64 atoms): 53 to 185 s each on 16 vCPUs (AMD EPYC, Intel Xeon).", "PBEsol single point of a clean slab, with the search for lower states, in the DFT code (64 atoms): 132 s on 16 vCPUs (AMD EPYC).", "PBEsol states of a free atom in the DFT code (1 atoms): 14 s on 8 vCPUs (AMD EPYC).", "PBEsol relaxation of a bulk metal in the DFT code (2 atoms): 8 s on 8 vCPUs (AMD EPYC).", "r²SCAN+rVV10 single point of a clean slab, with the search for lower states, in the DFT code (64 atoms): 672 s on 16 vCPUs (Intel Xeon).", "r²SCAN+rVV10 states of a free atom in the DFT code (1 atoms): 40 s on 8 vCPUs (AMD EPYC).", "r²SCAN+rVV10 relaxation of a bulk metal in the DFT code (2 atoms): 12 s on 8 vCPUs (AMD EPYC).", "RPBE single point of a clean slab, with the search for lower states, in the DFT code (64 atoms): 166 s on 16 vCPUs (Intel Xeon).", "RPBE states of a free atom in the DFT code (1 atoms): 16 s on 8 vCPUs (AMD EPYC).", "RPBE relaxation of a bulk metal in the DFT code (2 atoms): 8 s on 8 vCPUs (AMD EPYC)."]}